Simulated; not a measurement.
{"series": "Selective deposition: HfCl₄ [hafnium tetrachloride] on a layer of each inhibitor on amorphous Al₂O₃ with 7.2 F per nm²", "what_changes": "the inhibitor", "about": "These values are gathered from the members' own records, and the series may have further members that aren't given here. A pair of members is compared in the methods that have both. The methods disagree on it if two put it in opposite orders, each by more than any stated margin, and it's otherwise too close to tell if one is within that margin. Signs are counted likewise. A percentage is null where the mean size is within the margin. Agreement between methods doesn't show that they're right.", "quantities": [{"quantity": "the whole precursor's adsorption energy on the full layer, in eV", "methods_and_checks": ["Plane-wave PAW DFT on slabs in the DFT code. Learned potentials proposed the structures, r²SCAN+rVV10 converged them, and any other method is a single point on those. Energies have no zero-point terms. Each member has the fastest of its searched reactions, by transition-state theory at 250 °C and 10 Pa, so the sort can change along the series. A product can fall back until its by-product leaves, or until a further step uses it up, which is assumed to take a second. An H atom that splits off an arriving molecule on a metal is assumed not to return. The layer is one packing in a small periodic cell, on an ideal slab, and a missing molecule repeats in every cell. A real layer has a range of gaps, and boundaries and dirt, and can spread aside to make room. A co-reactant can also change it, as by hydrolysing a silane's remaining ligands. So these numbers don't say whether a real film grows. No barrier in a layer has been checked against a measurement. Forty cases on layers were searched again, from another seed and with twice the effort. In r²SCAN+rVV10, 76 bound states moved by 0.06 eV on average (5% of the binding), and three were lower by 0.2 to 0.9 eV. 126 reactions' tops moved by 0.15 eV (13% of their mean distance from the gas's level): 12 were lower by 0.2 to 1.3 eV, and 14 higher by 0.2 to 1.0. So the fastest rate at 250 °C moved over a hundredfold on 17 of 75 faces. Both searches share their potentials and their rules for sites, and can miss the same path. These are calculated steps on ideal slabs, and no forecast of whether or where a film grows, even where the methods agree. A rule that we built on such steps called 22 of 50 published cases of selective deposition rightly (44%), where always saying “no selectivity” gets 25."], "members": [{"member": "SiMe₃(NMe₂) [(dimethylamino)trimethylsilane]", "r²SCAN+rVV10": -1.43, "rev-vdW-DF2": -1.14, "optB88-vdW": -1.41, "HSE06-D3(BJ)": -1.5, "ωB97M-V": -1.54}, {"member": "aniline", "r²SCAN+rVV10": -1.44, "rev-vdW-DF2": -1.1, "optB88-vdW": -1.36, "HSE06-D3(BJ)": -1.47, "ωB97M-V": -1.55}], "agreement": {"margin": 0.1, "all methods": {"on_each_member's_sign": {"agree": 2, "disagree": 0}, "on_each_pair's_order": {"agree": 0, "disagree": 0, "too_close_to_tell": 1}}, "rev-vdW-DF2 against r²SCAN+rVV10": {"on_each_member's_sign": {"agree": 2, "disagree": 0}, "on_each_pair's_order": {"agree": 0, "disagree": 0, "too_close_to_tell": 1}, "mean_difference": 0.315, "mean_absolute_difference_as_percent_of_the_mean_size": 22.0, "mean_absolute_difference_in_changes_between_members_as_percent_of_their_mean_size": null}, "optB88-vdW against r²SCAN+rVV10": {"on_each_member's_sign": {"agree": 2, "disagree": 0}, "on_each_pair's_order": {"agree": 0, "disagree": 0, "too_close_to_tell": 1}, "mean_difference": 0.05, "mean_absolute_difference_as_percent_of_the_mean_size": 3.5, "mean_absolute_difference_in_changes_between_members_as_percent_of_their_mean_size": null}, "HSE06-D3(BJ) against r²SCAN+rVV10": {"on_each_member's_sign": {"agree": 2, "disagree": 0}, "on_each_pair's_order": {"agree": 0, "disagree": 0, "too_close_to_tell": 1}, "mean_difference": -0.05, "mean_absolute_difference_as_percent_of_the_mean_size": 3.5, "mean_absolute_difference_in_changes_between_members_as_percent_of_their_mean_size": null}, "ωB97M-V against r²SCAN+rVV10": {"on_each_member's_sign": {"agree": 2, "disagree": 0}, "on_each_pair's_order": {"agree": 0, "disagree": 0, "too_close_to_tell": 1}, "mean_difference": -0.11, "mean_absolute_difference_as_percent_of_the_mean_size": 7.7, "mean_absolute_difference_in_changes_between_members_as_percent_of_their_mean_size": null}}}, {"quantity": "the energy of the fastest reaction's top on the full layer, from the reactants, in eV"}]}